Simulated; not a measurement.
{"subject": "Diffusion of O along the coincidence interface of Cu(111) with Ta-terminated WC-type TaN(0001)", "series": ["Solutes and the host's own atoms diffusing along the coincidence interface of Cu(111) with Ta-terminated WC-type TaN(0001), in which the moving element changes", "Diffusion of O along interfaces of Cu (fcc), in which the liner or cap changes"], "method": "Plane-wave PAW r²SCAN, at a cutoff of 540 eV, with no spin–orbit coupling, zero-point energy, tunnelling or entropy. The periodic cell has 147 sites and one defect, 8.8 Å from its images. Its size is fixed, as are the atoms at its second interface, 14.7 Å away through the Cu and 11.0 Å on the other side. The perfect crystal's cell has 108 sites, and meshes that are about as dense. A learned potential proposed the defect's forms and the hops between them, some of several atoms at once, from 4.5 Å into the Cu, where heights are negative, to 1.0 Å beyond the interface. The guest wasn't tried on the sites of the TaN or inside that, where it may lie lower. An optimiser of ours then relaxed on r²SCAN's forces the forms that might be lowest, and the forms and saddles of the lowest routes, aiming at 0.03 eV/Å, on 6 k-points and with a Gaussian smearing of 0.25 eV. Those runs had no spin. Hops in which atoms pass from site to site in a ring round the cell were left out. Each relaxed hop was traced from end to end, in steps that move no atom by more than about 1 Å, so a short one may have no points but its ends and its top. No frequencies were calculated. Each energy is a single point on 33 k-points, with a search for lower electronic states, extrapolated from a smearing of 0.15 eV. There the program solves a few k-points and interpolates to the rest, and the search's trials take a coarser mesh. The other methods are such single points on r²SCAN's deciding structures, on 33 k-points, scaled to their own volume of Cu: PBEsol (510 eV, lengths × 0.9964) and RPBE (510 eV, lengths × 1.0269). Lengths, charges and moments are r²SCAN's. A route is a chain of hops that carries O on without end, at least partly along the named direction, and its migration barrier is its highest point over that defect's lowest form. Each activation energy counts from the lowest state in its own cell, so where the interface binds the mover it can have a higher one than the crystal and still carry more. An activation energy adds the cost of forming that defect from the lowest state of O in the same cell, with the host's atoms taken from or given to the perfect crystal. O was made to travel only as an interstitial.", "known_errors": "In random cases without a gap, a second search, twice as hard and on another potential, changed the easiest direction's value by 0.03 eV on average (2% of the mean value), and by over 0.1 eV in 4 of 32, and the other direction's by 0.02 eV on average (1% of the mean value), and by over 0.1 eV in 3 of 32. In tests, mostly of metals' grain boundaries, a new search in a cell of about twice the area changed the easiest direction's value by 0.15 eV on average (8% of the mean value), and by over 0.1 eV in 7 of 12, and the other direction's by 0.13 eV on average (6% of the mean value), and by over 0.1 eV in 3 of 11. One ordered boundary or interface at 0 K isn't a real one, which is more disordered and has many routes.", "lab_check": "This sort missed its lab check, of activation energies along wires' interfaces. Differences between liners or caps were off by 0.39 eV, or 128% of their measured size. Real liners and caps are often amorphous, and ours are crystals.", "clean_interface": {"method": "r²SCAN", "surface_cells_of_wire_and_partner": [4, 3], "angle_between_their_shortest_lattice_vectors_deg": 30.0, "wire_strain_percent": 0, "partner_principal_strains_percent": [-0.6, -0.6], "wire_thickness_A": 14.7, "partner_thickness_A": 11.0, "wire_atoms_in_a_full_layer": 12, "wire_atoms_added_at_the_interface": 0, "wires_outer_layers": [{"atoms": 12, "spacing_from_the_partners_first_layer_A": 2.31}], "pairs_across_the_interface": {"Cu-N": {"shortest_A": 3.84}, "Cu-Ta": {"shortest_A": 2.54, "within_3.62_A": {"pairs_per_nm2": 54.2, "mean_A": 2.9}}}, "work_of_separation_J_m2": 3.86, "work_of_parting_one_layer_within_the_wire_J_m2": 3.1, "found_by": "learned potentials' searches over translations and the number of the wire's atoms, with the lowest forms relaxed in r²SCAN. The orientation and termination were chosen, and the interface was kept sharp."}, "in_the_perfect_crystal": [{"defect": "O on a site", "searched": {"PET-MAD": {"starts": 5, "forms": 1}, "r²SCAN": {"forms": 1}}, "forms": [{"form": "A", "O": {"neighbours_A": {"Cu": [2.0, 2.0, 2.0, 2.0]}, "next_atom_beyond_those_A": 2.66, "Voronoi_volume_A3": 10.8, "from_the_nearest_Cu_site_A": 0.98, "Bader_charge_e": -1.06}, "over_the_lowest_form_eV": {"r²SCAN": 0.0}}], "lowest_form_over_the_lowest_state_of_O_here_eV": {"r²SCAN": 0.28, "PBEsol": 0.25, "RPBE": 0.21}}, {"defect": "O as an interstitial", "searched": {"PET-MAD": {"starts": 23, "forms": 2, "paths": 8}, "r²SCAN": {"forms": 2, "paths": 1}}, "forms": [{"form": "A", "O": {"neighbours_A": {"Cu": [1.96, 1.96, 1.96, 1.97, 1.97, 1.97]}, "next_atom_beyond_those_A": 3.13, "Voronoi_volume_A3": 7.6, "Bader_charge_e": -1.17}, "over_the_lowest_form_eV": {"r²SCAN": 0.0}}, {"form": "B", "O": {"neighbours_A": {"Cu": [1.85, 1.85, 1.85, 1.85]}, "next_atom_beyond_those_A": 2.99, "Voronoi_volume_A3": 9.1, "Bader_charge_e": -1.09}, "over_the_lowest_form_eV": {"r²SCAN": 0.46}}], "lowest_form_over_the_lowest_state_of_O_here_eV": {"r²SCAN": 0.0, "PBEsol": 0.0, "RPBE": 0.0}, "main_hops": [{"hop": 1, "between_forms": ["A", "B"], "atoms_that_move_A": [["O", 1.54]], "O_at_the_top": {"neighbours_A": {"Cu": [1.84, 1.84, 1.85, 2.1]}, "next_atom_beyond_those_A": 2.49, "Voronoi_volume_A3": 8.6, "Bader_charge_e": -1.1}, "top_over_its_two_ends_eV": {"r²SCAN": [0.59, 0.14]}, "top_over_the_lowest_form_eV": {"r²SCAN": 0.59}}], "lowest_route_in_any_direction": {"hops_in_a_repeat": 2, "repeat_A": 2.53, "highest_hop": 1, "migration_barrier_eV": {"r²SCAN": 0.59, "PBEsol": 0.57, "RPBE": 0.47}}}], "at_the_interface": [{"defect": "O on a site", "searched": {"PET-MAD": {"starts": 20, "forms": 5}, "r²SCAN": {"forms": 1}}, "forms": [{"form": "A", "O": {"height_A": 0.0, "neighbours_A": {"Cu": [1.99], "Ta": [2.01, 2.07, 2.07]}, "next_atom_beyond_those_A": 2.63, "Voronoi_volume_A3": 11.9, "from_the_nearest_Cu_site_A": 1.34, "Bader_charge_e": -1.25}, "over_the_lowest_form_eV": {"r²SCAN": 0.0}}], "lowest_form_over_the_lowest_state_of_O_here_eV": {"r²SCAN": 0.0, "PBEsol": 0.0, "RPBE": 0.0}}, {"defect": "O as an interstitial", "searched": {"PET-MAD": {"starts": 66, "forms": 13, "paths": 69}, "r²SCAN": {"forms": 3, "paths": 3}}, "forms": [{"form": "A", "O": {"height_A": 0.08, "neighbours_A": {"Cu": [1.96, 2.07], "Ta": [2.04, 2.04, 2.04]}, "next_atom_beyond_those_A": 2.58, "Voronoi_volume_A3": 9.4, "Bader_charge_e": -1.29}, "over_the_lowest_form_eV": {"r²SCAN": 0.0}}, {"form": "B", "O": {"height_A": 0.34, "neighbours_A": {"Ta": [2.01, 2.01, 2.01], "Cu": [2.28, 2.28, 2.3]}, "next_atom_beyond_those_A": 2.83, "Voronoi_volume_A3": 10.0, "Bader_charge_e": -1.32}, "over_the_lowest_form_eV": {"r²SCAN": 0.63}}, {"form": "C", "O": {"height_A": 0.47, "neighbours_A": {"Cu": [1.94], "Ta": [1.96, 1.96, 1.96]}, "next_atom_beyond_those_A": 2.75, "Voronoi_volume_A3": 10.2, "Bader_charge_e": -1.32}, "over_the_lowest_form_eV": {"r²SCAN": 0.9}}], "lowest_form_over_the_lowest_state_of_O_here_eV": {"r²SCAN": 0.11, "PBEsol": 0.04, "RPBE": 0.07}, "main_hops": [{"hop": 1, "between_forms": ["A", "B"], "atoms_that_move_A": [["O", 1.71]], "O_at_the_top": {"height_A": -0.02, "neighbours_A": {"Cu": [1.98, 2.05], "Ta": [1.98, 1.99]}, "next_atom_beyond_those_A": 2.54, "Voronoi_volume_A3": 9.7, "Bader_charge_e": -1.28}, "top_over_its_two_ends_eV": {"r²SCAN": [1.13, 0.49]}, "top_over_the_lowest_form_eV": {"r²SCAN": 1.13}}, {"hop": 2, "between_forms": ["C", "A"], "atoms_that_move_A": [["O", 1.69]], "O_at_the_top": {"height_A": 0.13, "neighbours_A": {"Cu": [1.9], "Ta": [1.94, 1.94]}, "next_atom_beyond_those_A": 2.37, "Voronoi_volume_A3": 10.3, "Bader_charge_e": -1.28}, "top_over_its_two_ends_eV": {"r²SCAN": [0.66, 1.56]}, "top_over_the_lowest_form_eV": {"r²SCAN": 1.56}}], "lowest_route_along_[-101]": {"hops_in_a_repeat": 5, "repeat_A": {"[-101]": 2.53, "[1-21]": 4.38}, "highest_hop": 2, "migration_barrier_eV": {"r²SCAN": 1.56, "PBEsol": 1.53, "RPBE": 1.27}}, "lowest_route_along_[1-21]": {"hops_in_a_repeat": 5, "repeat_A": {"[-101]": 2.53, "[1-21]": 4.38}, "highest_hop": 2, "migration_barrier_eV": {"r²SCAN": 1.56, "PBEsol": 1.53, "RPBE": 1.27}}}], "result": {"in the perfect crystal": {"carried_in_r²SCAN_by": "O as an interstitial", "activation_energy_eV": {"r²SCAN": 0.59, "PBEsol": 0.57, "RPBE": 0.47}}, "along [-101]": {"carried_in_r²SCAN_by": "O as an interstitial", "activation_energy_eV": {"r²SCAN": 1.67, "PBEsol": 1.57, "RPBE": 1.34}}, "along [1-21]": {"carried_in_r²SCAN_by": "O as an interstitial", "activation_energy_eV": {"r²SCAN": 1.67, "PBEsol": 1.57, "RPBE": 1.34}}, "segregation_energy_eV_negative_if_bound": {"r²SCAN": -2.8, "PBEsol": -2.74, "RPBE": -2.72}, "easiest_top_over_the_lowest_state_in_the_perfect_crystal_eV": {"r²SCAN": -1.13, "PBEsol": -1.18, "RPBE": -1.38}, "easiest_direction_less_the_perfect_crystal_eV": {"r²SCAN": 1.08, "PBEsol": 0.99, "RPBE": 0.87}, "agreement": "The methods agree on the sign. In r²SCAN, PBEsol and RPBE the activation energy is higher along the interface. They span 0.21 eV, or 19% of the largest.", "with_the_segregation_energy_counted": {"about": "That difference plus the segregation energy is the change in the activation energy of the flux of O, while it's dilute and in equilibrium with the perfect crystal. A strongly bound one soon fills its sites, and then gains less.", "easiest_direction_less_the_perfect_crystal_eV": {"r²SCAN": -1.72, "PBEsol": -1.75, "RPBE": -1.85}, "agreement": "The methods agree on the sign. In r²SCAN, PBEsol and RPBE that flux has a lower activation energy along the interface. They span 0.13 eV, or 7% of the largest."}, "log10_rates": {"about": "The common logarithm of (kT/h) exp(−E/kT), per second, with that activation energy as E. The prefactor is assumed, and entropies and correlation are left out, so it may be off by a few powers of ten.", "at_100_C": {"easiest direction": {"r²SCAN": -9.7, "PBEsol": -8.3, "RPBE": -5.2, "spread": 4.5}, "perfect crystal": {"r²SCAN": 4.9, "PBEsol": 5.2, "RPBE": 6.5, "spread": 1.6}}, "at_400_C": {"easiest direction": {"r²SCAN": 0.6, "PBEsol": 1.4, "RPBE": 3.1, "spread": 2.5}, "perfect crystal": {"r²SCAN": 8.7, "PBEsol": 8.9, "RPBE": 9.6, "spread": 0.9}}}}, "structures": {"of": "O as an interstitial, at the interface, relaxed in r²SCAN", "cell_A": [[7.5849, 4.3791, 0.0], [-7.5849, 4.3791, 0.0], [0.0, 0.0, 25.7241]], "interface_at_z_A": 12.86, "symbols": "Cu Cu Cu Cu N N N Ta Ta Ta Cu Cu Cu Cu N N N Ta Ta Ta Cu Cu Cu Cu N N N Ta Ta Ta Cu Cu Cu Cu Cu Cu Cu Cu Cu Cu Cu Cu Cu Cu Cu Cu Cu Cu Cu Cu Cu Cu Cu Cu Ta Ta Ta N N N Ta Ta Ta N N N Ta Ta Ta Cu Cu Cu Cu Cu Cu Cu Cu Cu Cu Cu Cu Cu Cu Cu Cu Cu Cu Cu Cu Cu Cu Cu Cu Ta Ta Ta N N N Ta Ta Ta N N N Ta Ta Ta Cu Cu Cu Cu Cu Cu Cu Cu Cu Cu Cu Cu Cu Cu Cu Cu Cu Cu Cu Cu Cu Cu Cu Cu Ta Ta Ta N N N Ta Ta Ta N N N Ta Ta Ta O", "lowest_form_A": [[0.8, 1.46, 24.98], [-0.38, 3.5, 25.01], [2.15, 3.8, 25.01], [3.15, 1.46, 25.01], [2.48, 4.38, 21.23], [2.49, 1.46, 21.23], [-0.05, 2.93, 21.23], [1.62, 0.02, 22.7], [4.19, 1.46, 22.7], [1.63, 2.9, 22.7], [-1.73, 5.84, 24.98], [-2.91, 7.88, 25.01], [-0.38, 8.18, 25.01], [0.62, 5.84, 25.01], [-0.05, 8.76, 21.23], [-0.04, 5.84, 21.23], [-2.58, 7.31, 21.23], [-0.9, 4.4, 22.7], [1.66, 5.84, 22.7], [-0.9, 7.28, 22.7], [3.32, 5.84, 24.98], [2.14, 7.88, 25.01], [4.68, 8.18, 25.01], [5.68, 5.84, 25.01], [5.01, 8.76, 21.23], [5.01, 5.84, 21.23], [2.48, 7.31, 21.23], [4.15, 4.4, 22.7], [6.72, 5.84, 22.7], [4.15, 7.28, 22.7], [2.07, 0.72, 1.36], [0.87, 2.94, 1.35], [3.36, 2.94, 1.34], [4.61, 0.79, 1.35], [3.39, 0.03, 3.4], [2.13, 2.22, 3.4], [-0.4, 2.23, 3.41], [0.85, 0.04, 3.41], [0.89, 1.51, 5.46], [-0.38, 3.7, 5.47], [2.15, 3.7, 5.45], [3.42, 1.51, 5.45], [2.18, 0.8, 7.51], [0.9, 3.0, 7.5], [3.45, 2.99, 7.49], [4.71, 0.78, 7.51], [3.47, 0.04, 9.57], [2.17, 2.31, 9.51], [-0.33, 2.27, 9.54], [0.99, 0.07, 9.59], [2.28, 3.97, 11.73], [3.55, 1.68, 11.34], [0.91, 1.59, 11.55], [-0.21, 3.65, 11.68], [1.6, -0.02, 14.07], [4.17, 1.45, 14.03], [1.6, 2.92, 14.07], [2.46, 4.37, 15.5], [2.47, 1.45, 15.52], [-0.07, 2.92, 15.49], [1.62, -0.01, 16.93], [4.16, 1.46, 16.92], [1.62, 2.92, 16.93], [5.0, -0.0, 18.36], [2.47, 1.46, 18.37], [-0.06, 2.92, 18.36], [1.63, -0.0, 19.81], [4.16, 1.46, 19.81], [1.63, 2.92, 19.81], [-0.46, 5.1, 1.36], [-1.66, 7.31, 1.35], [0.83, 7.32, 1.35], [2.08, 5.17, 1.36], [0.86, 4.42, 3.41], [-0.4, 6.6, 3.41], [-2.93, 6.61, 3.4], [-1.68, 4.41, 3.41], [-1.64, 5.89, 5.46], [-2.9, 8.09, 5.46], [-0.37, 8.08, 5.46], [0.89, 5.89, 5.48], [-0.35, 5.18, 7.54], [-1.6, 7.38, 7.49], [0.92, 7.36, 7.53], [2.19, 5.16, 7.54], [0.94, 4.46, 9.6], [-0.34, 6.69, 9.58], [-2.8, 6.66, 9.48], [-1.57, 4.47, 9.62], [-0.19, 8.26, 11.74], [0.75, 5.95, 11.64], [-1.6, 5.93, 11.73], [-2.67, 8.07, 11.68], [-0.93, 4.39, 14.01], [1.66, 5.83, 14.0], [-0.92, 7.28, 14.02], [-0.07, 8.74, 15.5], [-0.06, 5.83, 15.48], [-2.59, 7.29, 15.49], [-0.9, 4.38, 16.91], [1.62, 5.83, 16.91], [-0.9, 7.29, 16.92], [2.47, 4.38, 18.36], [-0.06, 5.84, 18.36], [-2.58, 7.3, 18.36], [-0.9, 4.38, 19.81], [1.63, 5.84, 19.81], [-0.9, 7.3, 19.81], [4.6, 5.1, 1.36], [3.4, 7.31, 1.35], [5.88, 7.32, 1.35], [7.14, 5.17, 1.35], [5.92, 4.42, 3.4], [4.65, 6.6, 3.41], [2.13, 6.61, 3.41], [3.38, 4.41, 3.41], [3.42, 5.88, 5.47], [2.15, 8.08, 5.46], [4.68, 8.07, 5.47], [5.94, 5.89, 5.47], [4.72, 5.17, 7.54], [3.43, 7.35, 7.52], [5.96, 7.37, 7.53], [7.25, 5.18, 7.51], [6.04, 4.47, 9.58], [4.7, 6.67, 9.58], [2.2, 6.59, 9.6], [3.51, 4.44, 9.62], [4.82, 8.23, 11.73], [5.94, 5.98, 11.59], [3.58, 5.91, 11.74], [2.31, 7.88, 11.68], [4.14, 4.39, 14.02], [6.68, 5.82, 14.01], [4.14, 7.27, 14.03], [4.99, 8.76, 15.49], [5.0, 5.83, 15.49], [2.46, 7.3, 15.5], [4.15, 4.37, 16.91], [6.68, 5.84, 16.91], [4.15, 7.3, 16.92], [7.53, 4.38, 18.36], [5.0, 5.84, 18.36], [2.47, 7.29, 18.36], [4.16, 4.38, 19.81], [6.69, 5.84, 19.81], [4.16, 7.3, 19.81], [2.44, 1.45, 12.94]], "top_of_the_easiest_route_A": [[0.8, 1.46, 24.98], [-0.38, 3.5, 25.01], [2.15, 3.8, 25.01], [3.15, 1.46, 25.01], [2.48, 4.38, 21.23], [2.49, 1.46, 21.23], [-0.05, 2.93, 21.23], [1.62, 0.02, 22.7], [4.19, 1.46, 22.7], [1.63, 2.9, 22.7], [-1.73, 5.84, 24.98], [-2.91, 7.88, 25.01], [-0.38, 8.18, 25.01], [0.62, 5.84, 25.01], [-0.05, 8.76, 21.23], [-0.04, 5.84, 21.23], [-2.58, 7.31, 21.23], [-0.9, 4.4, 22.7], [1.66, 5.84, 22.7], [-0.9, 7.28, 22.7], [3.32, 5.84, 24.98], [2.14, 7.88, 25.01], [4.68, 8.18, 25.01], [5.68, 5.84, 25.01], [5.01, 8.76, 21.23], [5.01, 5.84, 21.23], [2.48, 7.31, 21.23], [4.15, 4.4, 22.7], [6.72, 5.84, 22.7], [4.15, 7.28, 22.7], [2.04, 0.72, 1.35], [0.85, 2.94, 1.35], [3.33, 2.94, 1.34], [4.58, 0.79, 1.35], [3.34, 0.04, 3.39], [2.08, 2.22, 3.39], [-0.45, 2.24, 3.4], [0.8, 0.04, 3.4], [0.82, 1.52, 5.43], [-0.46, 3.71, 5.44], [2.08, 3.71, 5.44], [3.35, 1.52, 5.44], [2.1, 0.8, 7.47], [0.82, 3.0, 7.46], [3.38, 3.01, 7.47], [4.61, 0.8, 7.51], [3.35, 0.09, 9.57], [2.11, 2.33, 9.44], [-0.49, 2.3, 9.46], [0.87, 0.03, 9.5], [2.18, 3.94, 11.68], [3.33, 1.66, 11.45], [0.76, 1.61, 11.27], [-0.36, 3.66, 11.65], [1.59, -0.15, 14.11], [4.18, 1.45, 13.98], [1.6, 3.04, 14.09], [2.48, 4.38, 15.53], [2.48, 1.45, 15.51], [-0.06, 2.93, 15.51], [1.64, -0.01, 16.94], [4.16, 1.46, 16.91], [1.64, 2.92, 16.93], [5.0, -0.0, 18.36], [2.48, 1.46, 18.37], [-0.05, 2.92, 18.37], [1.64, -0.0, 19.81], [4.16, 1.46, 19.81], [1.64, 2.92, 19.81], [-0.49, 5.1, 1.35], [-1.68, 7.32, 1.35], [0.8, 7.32, 1.35], [2.05, 5.17, 1.35], [0.81, 4.42, 3.4], [-0.45, 6.6, 3.41], [-2.97, 6.62, 3.4], [-1.73, 4.42, 3.4], [-1.71, 5.89, 5.46], [-2.96, 8.1, 5.45], [-0.44, 8.08, 5.44], [0.82, 5.88, 5.46], [-0.44, 5.18, 7.53], [-1.68, 7.38, 7.5], [0.83, 7.35, 7.5], [2.1, 5.16, 7.53], [0.84, 4.46, 9.6], [-0.45, 6.68, 9.59], [-2.92, 6.66, 9.52], [-1.69, 4.49, 9.59], [-0.34, 8.26, 11.7], [0.66, 5.96, 11.68], [-1.71, 5.94, 11.72], [-2.82, 8.04, 11.65], [-0.93, 4.41, 14.02], [1.65, 5.83, 14.02], [-0.92, 7.26, 14.03], [-0.06, 8.73, 15.51], [-0.06, 5.83, 15.5], [-2.59, 7.29, 15.48], [-0.9, 4.38, 16.92], [1.63, 5.83, 16.93], [-0.9, 7.29, 16.92], [2.48, 4.38, 18.37], [-0.05, 5.84, 18.37], [-2.58, 7.3, 18.36], [-0.89, 4.38, 19.81], [1.64, 5.84, 19.81], [-0.89, 7.3, 19.81], [4.57, 5.1, 1.35], [3.37, 7.32, 1.35], [5.86, 7.32, 1.34], [7.11, 5.17, 1.35], [5.87, 4.42, 3.39], [4.61, 6.6, 3.4], [2.08, 6.61, 3.4], [3.33, 4.42, 3.4], [3.35, 5.89, 5.47], [2.08, 8.08, 5.44], [4.6, 8.09, 5.45], [5.88, 5.9, 5.45], [4.64, 5.19, 7.53], [3.33, 7.37, 7.52], [5.85, 7.39, 7.49], [7.15, 5.18, 7.47], [5.93, 4.49, 9.58], [4.58, 6.7, 9.59], [2.08, 6.59, 9.59], [3.42, 4.47, 9.6], [4.68, 8.28, 11.72], [5.78, 5.99, 11.62], [3.42, 5.93, 11.74], [2.22, 7.94, 11.63], [4.15, 4.39, 14.01], [6.71, 5.83, 14.0], [4.15, 7.27, 14.02], [5.0, 8.75, 15.48], [5.03, 5.83, 15.47], [2.49, 7.28, 15.54], [4.17, 4.38, 16.92], [6.69, 5.83, 16.91], [4.17, 7.29, 16.92], [7.53, 4.38, 18.37], [5.01, 5.84, 18.36], [2.48, 7.29, 18.37], [4.17, 4.38, 19.81], [6.69, 5.84, 19.81], [4.17, 7.3, 19.81], [1.54, 1.44, 12.99]]}, "run_times": ["search for forms and paths on the learned potential PET-MAD, 13 runs (108 to 148 atoms): 2 to 510 s each on 8 vCPUs (AMD EPYC, Intel Xeon).", "search for forms and paths on the learned potential PET-MAD (148 atoms): 2,223 s on 16 vCPUs (AMD EPYC).", "r²SCAN relaxations of forms, paths and saddles in the DFT code, 9 runs (147 to 148 atoms): 29 to 5,621 s each on 16 vCPUs (AMD EPYC, Intel Xeon).", "r²SCAN single point, with a search for lower electronic states, in the DFT code, 11 runs (108 to 148 atoms): 37 to 76 s each on one H100.", "PBEsol stresses of the perfect crystal, for its lattice, in the DFT code (1 atoms): 4 s on 16 vCPUs (AMD EPYC).", "PBEsol single point, with a search for lower electronic states, in the DFT code, 7 runs (108 to 148 atoms): 23 to 42 s each on one H100.", "RPBE stresses of the perfect crystal, for its lattice, in the DFT code (1 atoms): 5 s on 16 vCPUs (AMD EPYC).", "RPBE single point, with a search for lower electronic states, in the DFT code, 7 runs (108 to 148 atoms): 26 to 40 s each on one H100.", "r²SCAN relaxations of forms, paths and saddles in the DFT code, 4 runs (108 to 109 atoms): 211 to 590 s each on 8 vCPUs (AMD EPYC, Intel Xeon).", "r²SCAN single point, with a search for lower electronic states, in the DFT code (108 atoms): 441 s on 16 vCPUs (AMD EPYC).", "PBEsol single point, with a search for lower electronic states, in the DFT code (108 atoms): 281 s on 16 vCPUs (AMD EPYC).", "RPBE single point, with a search for lower electronic states, in the DFT code (108 atoms): 298 s on 16 vCPUs (AMD EPYC)."]}